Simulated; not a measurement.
{"formula": "Bi2CuF12", "space_group": "P-1", "property": "phonon spectrum", "method": {"name": "harmonic phonons by finite displacements in r²SCAN+rVV10", "program": "The DFT code for the forces and phonopy 4.13 for the interpolation, with our own scripts for the force constants and sums", "known_error": "In our tests of r²SCAN on magnetic insulators, mostly with a U, the highest optical frequency at Γ, without any longitudinal shift, was typically 1% from the measured one and at worst 35% (17 crystals), and the entropy, which lacks the spins' part, up to 22% too low (4)."}, "notes": ["The force constants are from frozen waves at 8 distinct wavevectors, on a superlattice that is at least 9 Å across.", "The LO–TO splitting is from Born charges and ε∞ found by perturbation theory with PBEsol+U, on the crystal as relaxed in PBEsol+U, with a U of 7 eV on Cu, so the longitudinal modes and the highest frequency are less sure than the rest.", "The optical frequencies at Γ are without the shift of the longitudinal modes.", "The sums over the modes are given whether or not the crystal survives to each temperature, and leave out anharmonicity, thermal expansion and the spins' part.", "An instability between the calculated wavevectors could be missed, as could a weak one to a uniform strain.", "The Debye temperature is that of a Debye spectrum with the same mean frequency, and can lie far from the usual one, which rests on the sound waves.", "The dispersion's lines are in the reciprocal axes of the conventional cell, and run from Γ up to the wave that doubles the primitive cell. A point with * is interpolated, which is least sure for the lowest branches, and can make a real mode imaginary. At ζ = 0 the longitudinal modes have their shift for that direction. On a superlattice under 10 Å across, a low mode with * can be off by half or more, as one was in our test of HfVGe.", "Wavevectors q are in the reciprocal axes of the conventional cell.", "The vibrations are calculated without spin–orbit coupling, which can shift them with such heavy atoms.", "The remaining notes are on the crystal's structure and ground state.", "Without a U, the gap in r²SCAN+rVV10 of a compound with moments on an open d shell can be several times too narrow.", "r²SCAN+rVV10 can choose the wrong magnetic order, or give one to a crystal that really has none."], "caution": "Some of these results are doubtful; see the notes after them.", "values": {"has_imaginary_modes": false, "highest_frequency_cm-1": 613, "optical_frequencies_at_gamma_cm-1": [60, 66, 85, 100, 106, 116, 118, 123, 127, 143, 148, 156, 162, 164, 166, 178, 182, 186, 196, 201, 214, 228, 230, 237, 246, 259, 282, 299, 339, 341, 367, 460, 470, 491, 511, 518, 574, 579, 583, 584, 589, 595], "highest_longitudinal_frequency_at_gamma_cm-1": 613, "frequencies_at_zone_boundary_cm-1": {"q = (0, 0, 1/2)": [26, 34, 43, 46, 54, 63, 97, 112, 124, 126, 129, 131, 144, 149, 155, 161, 165, 169, 182, 186, 195, 199, 214, 216, 219, 232, 240, 253, 256, 283, 299, 339, 345, 367, 461, 469, 496, 516, 519, 579, 582, 584, 585, 595, 603], "q = (1/2, 0, 0)": [42, 50, 64, 73, 73, 82, 83, 101, 103, 114, 117, 130, 135, 150, 153, 162, 165, 175, 175, 186, 196, 205, 208, 222, 225, 228, 238, 245, 252, 277, 288, 339, 362, 363, 469, 479, 499, 517, 521, 576, 580, 582, 584, 593, 605], "q = (0, 1/2, 1/2)": [46, 55, 63, 65, 67, 88, 103, 108, 113, 122, 130, 136, 139, 150, 157, 164, 173, 176, 178, 183, 187, 193, 204, 216, 226, 234, 242, 244, 250, 279, 295, 348, 352, 420, 470, 482, 483, 513, 520, 574, 577, 587, 588, 594, 605], "q = (1/2, 0, 1/2)": [48, 53, 60, 65, 76, 79, 89, 100, 102, 114, 124, 137, 142, 143, 151, 159, 164, 175, 176, 184, 189, 211, 212, 217, 218, 237, 242, 242, 253, 276, 288, 339, 362, 362, 469, 479, 495, 521, 521, 576, 580, 582, 585, 593, 605], "q = (0, 1/2, 0)": [51, 53, 59, 60, 75, 81, 103, 107, 115, 124, 125, 133, 145, 150, 152, 168, 171, 176, 176, 187, 187, 190, 205, 220, 225, 234, 239, 243, 251, 278, 295, 348, 352, 415, 470, 481, 483, 515, 519, 575, 576, 586, 588, 594, 606], "q = (1/2, 1/2, 1/2)": [54, 59, 62, 65, 71, 84, 101, 103, 112, 118, 123, 134, 139, 147, 150, 166, 168, 173, 181, 188, 194, 198, 201, 213, 225, 232, 242, 247, 259, 280, 293, 340, 361, 398, 468, 485, 488, 514, 517, 573, 581, 583, 586, 600, 600], "q = (1/2, 1/2, 0)": [56, 61, 64, 68, 70, 74, 98, 110, 115, 118, 119, 129, 139, 144, 159, 162, 170, 174, 178, 184, 197, 199, 203, 208, 222, 236, 247, 248, 255, 280, 293, 341, 361, 401, 468, 484, 486, 516, 517, 575, 579, 583, 586, 600, 601]}, "dispersion_cm-1": {"(ζ, 0, 0)": {"ζ = 0": [0, 0, 0, 60, 66, 85, 102, 106, 116, 118, 123, 128, 143, 156, 162, 164, 166, 171, 178, 182, 188, 201, 201, 215, 228, 230, 237, 249, 259, 282, 299, 341, 351, 367, 460, 470, 503, 518, 523, 576, 579, 584, 585, 595, 609], "ζ = 1/4*": [21, 29, 45, 63, 68, 82, 98, 104, 109, 112, 121, 133, 145, 150, 158, 161, 166, 171, 175, 185, 198, 201, 203, 217, 224, 235, 237, 246, 256, 281, 291, 340, 358, 365, 467, 471, 505, 518, 520, 576, 580, 583, 585, 592, 606], "ζ = 1/2": [42, 50, 64, 73, 73, 82, 83, 101, 103, 114, 117, 130, 135, 150, 153, 162, 165, 175, 175, 186, 196, 205, 208, 222, 225, 228, 238, 245, 252, 277, 288, 339, 362, 363, 469, 479, 499, 517, 521, 576, 580, 582, 584, 593, 605]}, "(0, ζ, 0)": {"ζ = 0": [0, 0, 0, 60, 66, 85, 101, 107, 116, 118, 123, 128, 143, 149, 161, 162, 166, 167, 182, 185, 189, 201, 212, 217, 228, 231, 237, 254, 259, 282, 299, 339, 341, 367, 460, 490, 496, 518, 523, 574, 579, 584, 589, 595, 608], "ζ = 1/4*": [30, 35, 52, 62, 70, 75, 102, 109, 113, 117, 125, 132, 147, 150, 155, 164, 166, 173, 179, 185, 192, 201, 206, 217, 222, 235, 241, 246, 256, 281, 297, 344, 347, 390, 460, 486, 495, 516, 521, 574, 581, 584, 588, 593, 607], "ζ = 1/2": [51, 53, 59, 60, 75, 81, 103, 107, 115, 124, 125, 133, 145, 150, 152, 168, 171, 176, 176, 187, 187, 190, 205, 220, 225, 234, 239, 243, 251, 278, 295, 348, 352, 415, 470, 481, 483, 515, 519, 575, 576, 586, 588, 594, 606]}, "(0, 0, ζ)": {"ζ = 0": [0, 0, 0, 60, 66, 85, 101, 106, 116, 119, 123, 132, 143, 148, 162, 162, 166, 172, 178, 182, 196, 201, 205, 219, 228, 237, 239, 250, 259, 282, 299, 339, 345, 367, 460, 470, 497, 518, 530, 579, 582, 584, 584, 595, 601], "ζ = 1/4*": [16, 20, 26, 55, 61, 74, 99, 112, 118, 120, 126, 134, 143, 149, 158, 160, 165, 174, 178, 184, 196, 200, 208, 217, 225, 234, 241, 250, 258, 282, 299, 339, 345, 367, 460, 470, 496, 516, 526, 579, 582, 584, 585, 595, 602], "ζ = 1/2": [26, 34, 43, 46, 54, 63, 97, 112, 124, 126, 129, 131, 144, 149, 155, 161, 165, 169, 182, 186, 195, 199, 214, 216, 219, 232, 240, 253, 256, 283, 299, 339, 345, 367, 461, 469, 496, 516, 519, 579, 582, 584, 585, 595, 603]}}, "density_of_states": {"bin_width_cm-1": 40, "percent_of_modes": [2, 11, 9, 12, 14, 11, 6, 4, 4, 2, 1, 4, 6, 1, 11, 2]}, "mean_frequency_cm-1": 267, "mean_frequency_by_element_cm-1": {"Bi": 148, "Cu": 216, "F": 291}, "debye_temperature_of_the_mean_frequency_K": 513, "widest_gap_cm-1": 43, "branch_groups": [{"branches": 29, "range_cm-1": [0, 259], "kinetic_energy_percent": {"F": 75, "Bi": 18}}, {"branches": 2, "range_cm-1": [276, 299], "kinetic_energy_percent": {"F": 96}}, {"branches": 3, "range_cm-1": [339, 421], "kinetic_energy_percent": {"F": 77, "Cu": 18}}, {"branches": 5, "range_cm-1": [456, 530], "kinetic_energy_percent": {"F": 94}}, {"branches": 6, "range_cm-1": [573, 613], "kinetic_energy_percent": {"F": 91}}], "zero_point_energy_meV_per_atom": 49.7, "vibrational_free_energy_meV_per_atom": {"50 K": 49, "100 K": 46, "200 K": 31, "298 K": 8, "600 K": -104, "1000 K": -309}, "vibrational_entropy_J_per_K_mol_atoms": {"50 K": 3.0, "100 K": 8.8, "200 K": 19.2, "298 K": 27.0, "600 K": 42.8, "1000 K": 55.2}, "isochoric_heat_capacity_J_per_K_mol_atoms": {"50 K": 5.4, "100 K": 11.6, "200 K": 18.1, "298 K": 21.1, "600 K": 23.8, "1000 K": 24.5}, "isochoric_specific_heat_at_298_K_J_per_g_K": 0.445, "mean_on_site_force_constant_N_per_m": {"Bi": 603, "Cu": 227, "F": 129}, "rms_displacement_along_one_axis_at_298_K_Å": {"Bi": 0.104, "Cu": 0.106, "F": 0.139}, "rms_displacement_along_one_axis_at_0_K_Å": {"Bi": 0.034, "Cu": 0.043, "F": 0.068}, "rms_displacement_by_axis_at_298_K_Å": {"Bi": {"a": 0.108, "b": 0.099, "c": 0.103}, "Cu": {"a": 0.11, "b": 0.098, "c": 0.107}, "F": {"a": 0.14, "b": 0.135, "c": 0.138}}}, "structure": {"cell": {"a": 4.984, "b": 5.402, "c": 8.594, "alpha": 75.24, "beta": 88.64, "gamma": 63.22}, "sites": [["Bi", "2i", 0.2174, 0.5189, 0.7236], ["Cu", "1a", 0, 0, 0], ["F", "2i", 0.1875, 0.2459, 0.9407], ["F", "2i", 0.183, 0.2491, 0.6174], ["F", "2i", 0.2208, 0.2427, 0.2804], ["F", "2i", 0.2576, 0.7512, 0.8755], ["F", "2i", 0.3017, 0.7588, 0.535], ["F", "2i", 0.3368, 0.7305, 0.2023]], "relaxed_in": "r²SCAN+rVV10", "starting_structure": "a guess, made by putting other elements into another crystal's structure, and relaxing or resizing it with learned potentials"}, "ground_state": {"method": "r²SCAN+rVV10", "program": "dft", "energy_above_hull_meV_per_atom": 13, "magnetic_order": "ferromagnetic", "kind_of_order_is_decided_in_this_method": false}, "notes_on_the_results": {"notes": ["The zone's boundary is listed only where a wave doubles the cell. The softest mode there has 61% of its kinetic energy on Bi, 28% on F and 11% on Cu.", "The displacements are rough, since they rest on long waves that slide layers, chains or molecules past one another.", "The forces are those of its calculated ferromagnetic order at 0 K.", "The remaining notes are on the crystal's structure and ground state.", "The magnetic order is undecided, since the lowest states are too close to rank with confidence."]}, "run_times": {"this_property": ["r²SCAN+rVV10 single point, 217 runs (spin-polarised): from 44 s (15 atoms, 320 k-points) to 4.5 min (30 atoms, 160 k-points) on 16 vCPUs (Intel Xeon), summing to 7.3 h.", "PBEsol+U single point, 4 runs (15 atoms, spin-polarised): from 13 s (24 k-points, light settings) to 27 s (60 k-points) on 4 vCPUs (Intel Xeon), summing to 70 s.", "PBEsol+U search for the lowest filling of the orbitals, 2 runs (15 atoms, 18 k-points, spin-polarised, light settings): 18 to 56 s each on 4 vCPUs (Intel Xeon).", "PBEsol+U relaxation, 3 runs (15 atoms, spin-polarised): from 8 s (48 k-points, 2 steps) to 24 s (60 k-points, 10 steps) on 16 vCPUs (Intel Xeon), summing to 52 s.", "PBEsol+U single point with band energies, 2 runs (15 atoms, 196 k-points, spin-polarised): 15 s (bands at 14 k-points) and 23 s (bands at 132 k-points) on 16 vCPUs (Intel Xeon).", "PBEsol+U DFPT permittivity and Born charges with their ground state (15 atoms, 80 k-points, further k-points of its own for the field's response, spin-polarised): 84 s on 16 vCPUs (Intel Xeon).", "phonopy, phonon spectrum and thermal properties from given force constants (15 atoms): 27 s on 4 vCPUs (Intel Xeon).", "phonopy, phonon density of states from given force constants (15 atoms): 10 s on 4 vCPUs (Intel Xeon).", "phonopy, phonon dispersion from given force constants (15 atoms): 2 s on 4 vCPUs (Intel Xeon).", "Together these used 117 vCPU-hours."]}}